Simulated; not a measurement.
{"reaction": "HN(CH3)2 + Si(O)(OSiH3)3 → CH3NHCH2 + Si(OH)(OSiH3)3", "site": "Si(O)(OSiH3)3 stands for a non-bridging oxygen, which is an Si–O radical. The surface is silica.", "what": "Abstraction. It breaks C–H, and makes O–H.", "about": "In area-selective deposition, unwanted growth often starts at a few sites or flaws of the surface that should stay bare. This is one first reaction at such a site, of a precursor, a fragment of one, an inhibitor, a co-reactant or a by-product. The second reactant is a small molecule that stands for one site of a surface, and its other groups only cap the bonds that would go on into the solid. It's free in the gas, so it lacks the solid's stiffness, crowding and neighbouring sites, and a cap that bends round and binds can set a value or a trend. Each molecule is taken as a monomer, though some dimerise, as many of Al's do. The entropies and rates are those of two free molecules, so they don't give a chance of sticking to a surface. The reaction was listed by rule, so the same pair may react faster in another way, and its molecules may never have been made. A complex may be held by a cap, and needn't be the lowest. Formulas show which atoms were joined at the start, and no multiple bonds.", "method": {"program": "PySCF 2.15.1, in Gaussian basis sets with density fitting. Elements beyond Kr have scalar-relativistic core potentials, and lighter ones no relativity.", "search": "The learned potential OrbMol-v2 searched each molecule's shapes, conformers and spins. It sought the path from random guesses with the bonds half made, and by drawing the free molecules together, and followed each saddle down on both sides. Isomers of one complex are taken to interconvert freely.", "structures": "The lowest few forms of each molecule and the lowest path's saddles were relaxed in ωB97X-D3(BJ), in def2-TZVP with def2-SVP on C and H. So were that path's intermediates, and the reactants' complex and the deepest one where the potential binds them by over 34 kJ/mol, in one whole spin. That functional also gave the harmonic vibrations (by finite differences), the dipoles, the Mayer bond orders and the Hirshfeld charges, whose free atoms are spherical, spin-restricted Hartree–Fock ones.", "energies": "Single points on those structures in def2-TZVPD, with no counterpoise correction. ωB97M-V is the main method, and each molecule has the spin that is lowest in it. Open shells are unrestricted, and so is a singlet saddle, pair's complex or molecule with a partly filled d shell, where ωB97X-D3(BJ) finds that lower. Those states were tested for stability only in that functional, from which the others start. The d⁰ molecules of Cr, Ru and Os were tested too, unless a doubt says otherwise, but are taken as open shells only where all four functionals prefer that by 8 kJ/mol or more, since exact exchange favours it. Other singlet molecules are restricted and untested. r²SCAN has no exact exchange, and usually puts barriers too low. Spin–orbit coupling is left out, but for the levels of free O, OH and halogen atoms, which are from separate first-order PBE0 runs in our DFT code.", "CCSD(T)": "On restricted Hartree–Fock orbitals with a frozen core, in def2-TZVPP, plus MP2's change on going to def2-QZVPP. It isn't extrapolated to a complete basis. Transition metals' outer s and p shells, and the d shells of Ga to Br and In to I, are correlated in these valence bases with no counterpoise correction, which overbinds their saddles and complexes (by up to 26 kJ/mol, or 39%, in a few tests in MP2).", "thermal_terms": "Ideal gases at 1 bar, of rigid rotors with unscaled harmonic vibrations, each in one conformer. The entropy of modes under about 100 cm⁻¹ is damped by Grimme's formula. All the methods share these terms.", "rates": "Transition-state theory from the free reactants over each saddle, with Eckart's tunnelling. That is in series with their meeting, as hard spheres 5 Å across, and with the products' parting, by detailed balance with such a meeting (or for a single product, with its falling apart at kT/h). They're forward rates, in the limit of high pressure, with any complex in a steady state. An error of 10 kJ/mol changes one eightfold at 300 °C. The shared entropies' error can be tenfold too, and isn't in the spread."}, "known_errors": ["Against measurements on small molecules, ωB97M-V missed three of our five marks. Its reaction enthalpies are off by 7 kJ/mol on average (8%) in 27 cases with no transition metal, which passed, and by 20 (24%) in 14 with one, which missed. Its 16 rates of abstraction are off threefold on average, which passed. Its 12 other rates are off twentyfold, and their changes between like cases by 106%, which missed. The worst are its only two of transition metals: Ti(NMe2)4 with NH3 is ten million times too slow, for no known reason, and Fe(CO)4 with H2, which changes spin, 20,000 times too fast. Its 20 activation energies are off by 7 kJ/mol (42%), which missed. In that order CCSD(T), which lacks that Ti case, is off by 6%, 16%, elevenfold, eightfold and 21%. Four more cases have no calculated rate. Nearly all the rates are of silanes and germanes, and none is of Mo, W, Ru, Rh or Ir, nor of an exchange between centres, a silylation, an addition to an oxo or a transfer of O.", "In 47 random cases with a rate, most of them small, a separate search from other random starts gave one over ten times higher in 1 (2%), by 300,000 times, and over ten times lower in 2.", "DFT refines only the potential's lowest saddle for a stage, unless that fails. ", "No site's model was checked against a measurement on a surface. So a small difference between two sites may be chance."], "molecules": {"HN(CH3)2": {"spin": "singlet", "reacting_bonds": ["C–H 1.10 Å, order 0.97"], "charges_e": ["C -0.08"], "dipole_D": 1.07, "symmetry_number": 1}, "Si(O)(OSiH3)3": {"spin": "doublet", "dipole_D": 1.33, "symmetry_number": 1}, "CH3NHCH2": {"spin": "doublet", "dipole_D": 1.14, "symmetry_number": 1}, "Si(OH)(OSiH3)3": {"spin": "singlet", "reacting_bonds": ["O–H 0.96 Å, order 0.93"], "charges_e": ["O -0.31"], "dipole_D": 0.85, "symmetry_number": 1}}, "reaction_enthalpy_at_298_K_kJ_mol": {"ωB97M-V": -125.1, "PW6B95-D3(BJ)": -123.6, "PBE0-D3(BJ)": -124.9, "r²SCAN-D4": -124.8, "CCSD(T)": -128.9, "range": "5.3 kJ/mol, 4% of their mean size", "signs": "agree"}, "of_which_zero_point_kJ_mol": -5.4, "reaction_entropy_at_298_K_J_mol_K": 2.3, "ωB97M-V_reaction_free_energy_at_1_bar_kJ_mol": {"100 °C": -126.3, "200 °C": -127.3, "300 °C": -128.6, "400 °C": -130.1}, "paths": [{"whole_spin": "doublet", "tries": 88, "path": "The lowest found. A lower one may exist.", "stages": [{"no_barrier": "On the potential the free reactants can fall together into the products' complex with no barrier. ωB97X-D3(BJ) single points at 19 places on that approach, from +4 to -151 kJ/mol over those molecules in their lowest spins, show none over 4 kJ/mol, though one between two of them wouldn't show, and that functional and basis tend to bind more than ωB97M-V does."}], "lowest_complexes_found": [{"what": "the products' complex", "enthalpy_over_the_free_reactants_at_298_K_kJ_mol": {"ωB97M-V": -159.9, "PW6B95-D3(BJ)": -161.2, "PBE0-D3(BJ)": -163.4, "r²SCAN-D4": -162.8, "range": "3.5 kJ/mol, 2% of their mean size", "signs": "agree"}, "entropy_at_298_K_J_mol_K": -179.6, "parting": ["C–H 2.02 Å, order 0.20"], "forming": ["O–H 0.98 Å, order 0.85"], "charge_on_the_first_reactants_atoms_e": 0.26, "spin_on_them": 0.95}, {"what": "the reactants' complex", "enthalpy_over_the_free_reactants_at_298_K_kJ_mol": {"ωB97M-V": -74.2, "PW6B95-D3(BJ)": -79.8, "PBE0-D3(BJ)": -82.5, "r²SCAN-D4": -96.5, "range": "22.3 kJ/mol, 27% of their mean size", "signs": "agree"}, "entropy_at_298_K_J_mol_K": -186.0, "parting": ["C–H 1.10 Å, order 0.96"], "forming": ["O–H 2.73 Å, order 0.00"], "other_bonds_between_the_two": ["N–O 2.13 Å, order 0.36"], "charge_on_the_first_reactants_atoms_e": 0.41, "spin_on_them": 0.52}]}], "rates": {"no_saddle": "The methods enter only by the reaction's free energy, so their agreement says nothing of the rate's error.", "°C": [100, 200, 300, 400], "log10_rate_constant_cm3_per_molecule_and_s": {"hard spheres": [-9.4, -9.4, -9.3, -9.3]}, "ωB97M-V_log10_chance_per_collision": [0.0, 0.0, 0.0, 0.0], "ωB97M-V_limited_at_300_°C_by": "the reactants' meeting, so this is only a ceiling, and the need to line up can make the real rate far lower"}, "run_times": ["search over shapes, conformers and spins, with the learned potential OrbMol-v2, 4 runs (9 to 18 atoms): 14 to 70 s each on 4 vCPUs (AMD EPYC, Intel Xeon).", "ωB97X-D3(BJ) relaxations and vibrations, and single points in four functionals, in PySCF, 2 runs (9 to 10 atoms): 95 to 151 s each on 4 vCPUs (AMD EPYC).", "ωB97X-D3(BJ) relaxations and vibrations, and single points in four functionals, in PySCF, 2 runs (17 to 18 atoms): 841 to 2,027 s each on 16 vCPUs (AMD EPYC, Intel Xeon).", "search for a reaction's path, with the learned potential OrbMol-v2 (27 atoms): 909 s on 16 vCPUs (AMD EPYC).", "ωB97X-D3(BJ) single points along a path, in PySCF (27 atoms): 2,198 s on 16 vCPUs (AMD EPYC).", "ωB97X-D3(BJ) relaxation of a complex, its vibrations, and single points in four functionals, in PySCF, 2 runs (27 atoms): 4,267 to 5,743 s each on 16 vCPUs (AMD EPYC).", "CCSD(T) in a triple-zeta basis, and MP2 in that and a quadruple-zeta one, in PySCF (10 atoms): 91 s on 4 vCPUs (AMD EPYC).", "CCSD(T) in a triple-zeta basis, and MP2 in that and a quadruple-zeta one, in PySCF, 2 runs (17 to 18 atoms): 2,773 to 15,304 s each on 32 vCPUs (AMD EPYC, Intel Xeon).", "CCSD(T) in a triple-zeta basis, and MP2 in that and a quadruple-zeta one, in PySCF (9 atoms): 276 s on 8 vCPUs (Intel Xeon)."]}